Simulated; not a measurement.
{"property": "cleavage with guests", "host": "Rh", "host_structure": "fcc", "plane": "(1 1 1)", "guest": "As on Rh sites", "coverage": "4.0 per nm², which is 1 in 4 of the plane's own cells", "series": ["The cleavage of fcc Rh on (1 1 1), with guests on Rh sites, 1 in 4 cells", "The cleavage of fcc Rh on (1 1 1), with As on Rh sites"], "definition": "The guests lie in an ordered sheet at the cut. The work of separation is the energy to part the crystal at a cut, per unit area, and so is the sum of the two new faces' energies. The rigid one moves the two sides apart with no atom relaxed, and the traction is its slope with the opening. The relaxed work's change for each guest is the guest's energy on the new face less that in the crystal, which is the segregation energy in Rice and Wang's theory of embrittlement. A negative one weakens the crystal. The number of guests is fixed, as in a fast fracture, and every cell is neutral. The relaxed work takes them from their lowest form in the crystal to their lowest on a face, and the rigid one parts the crystal as it has relaxed around them. The rigid values are those of one cut. The cut one layer further along, or one that leaves the guests on the other half, can be weaker. Other defects of the same atoms in the crystal, such as an interstitial guest beside a vacancy, weren't searched, and may be lower. The z axis is the plane's normal, so a slab's upper face is (1 1 1).", "method": "r²SCAN in VASP 6.6.1 (a patched build), on 28 sites that are 15.4 Å thick, in a cell of 5.37 × 5.37 Å at 60°, with about 12.5 Å of vacuum once they're apart. The learned potential PET-MAD ranked the plane's cuts, of which r²SCAN's lowest was taken, and searched the clean faces for a reconstruction in this cell. It then relaxed the guest from the faces' outermost Rh sites, and from each sort of Rh site in the crystal, in 22 relaxations. r²SCAN relaxed the lowest forms, and every value and structure here is DFT's. In the crystal the plane's lattice and the cell's lean were held, and its height relaxed on the coarser mesh, so the traction at no opening isn't quite zero. The guest was given no moment of its own in its relaxations. In the guest's relaxations, the host's own atoms were given moments only on a face whose clean form has some. Proposed forms in which a layer peels off, or a whole dense plane of a clean face slides onto other sites, were left out, since in a metastable crystal they begin another phase. The slab's middle, with 4 of its atoms, was held as in the crystal. The rest was relaxed on 25 k-points, and the energy is on 75 k-points, with Methfessel–Paxton smearing of 0.16 eV and, where its faces differ, a dipole correction. A relaxation had that only if the slab has a gap and its two vacuum levels differ by over 1 eV. The closed cell has the same points in the plane, and its cut was opened by lengthening its third vector, with fewer points along that as it opens, which can move the curve's tail by up to 3% of the work. All values are from plane waves to 600 eV and the PAW datasets Rh_sv_GW and As_d. Stresses were corrected for the basis's Pulay stress. Moments, parallel on each face, were tried on any d elements among the atoms that lose bonds. A magnetic state is given if it's over 4 meV lower, so where moments are just setting in, a traction can be too high by a few per cent of the peak. PBEsol, RPBE and r²SCAN+rVV10 repeated the key energies, and the traction at r²SCAN's peak, as single points on its structures, strained to their own lattices, but for r²SCAN+rVV10, which is on r²SCAN's. The other functionals had the starting moments of r²SCAN's magnetic states, and tried no others. Bader's charges are from critic2. Neighbours are listed out to 3.28 Å, or to 1.22 times the nearest one's distance if that is more, and gaps are those on the k-mesh. There is no spin–orbit coupling, zero-point motion or temperature.", "known_errors": "On the cases calculated so far, the main method missed its check against published measurements, most of them taken from abstracts or at second hand: against solutes' measured enthalpies of segregation to elements' surfaces, the sign was right in 63 of 69. The size was off by 85% (0.33 eV) at the median of 30, and typically 1.7 times the measured one, and the order was right in 87% of the pairs whose measurements differ by over 30%. In a few tests, a finer k-mesh, a thicker slab or single points in a second code, our DFT code, moved a guest's change in the relaxed work by about 0.01 eV, or under 1% of its cell's work. A harder search of 9 random cases moved none by over 0.01 eV. Those forms are included, but a face, or a guest on a site, may have a lower one too. The changes in the rigid work and the traction depend far more on the guest's form, and on how it lies to the cut: with N in AlN, two equally low forms give the first as 0.0 and −1.0 eV. ", "change_in_the_relaxed_work_eV_per_guest": {"r2SCAN": -1.35, "PBEsol": -1.33, "RPBE": -1.21, "r2SCAN+rVV10": -1.38}, "agreement_on_that_change": "The methods agree on the sign. They span 0.17 eV, or 13% of their mean size.", "change_in_the_relaxed_work_percent": {"r2SCAN": -19.0, "PBEsol": -17.5, "RPBE": -20.6, "r2SCAN+rVV10": -16.6}, "change_in_the_rigid_work_eV_per_guest": {"r2SCAN": -1.28, "PBEsol": -1.29, "RPBE": -1.15, "r2SCAN+rVV10": -1.32}, "change_in_the_peak_traction_percent": {"r2SCAN": -17.9, "PBEsol": -17.3, "RPBE": -18.4, "r2SCAN+rVV10": -16.9}, "agreement_on_the_traction's_change": "The methods agree on the sign. They span 1.5 percentage points, or 9% of their mean size.", "relaxed_work_of_separation_J_per_m2": {"with_guests": {"r2SCAN": 3.68, "PBEsol": 4.05, "RPBE": 2.9, "r2SCAN+rVV10": 4.44}, "clean": {"r2SCAN": 4.54, "PBEsol": 4.91, "RPBE": 3.65, "r2SCAN+rVV10": 5.32}}, "peak_traction_GPa": {"with_guests": {"r2SCAN": 28.4, "PBEsol": 31.3, "RPBE": 24.3, "r2SCAN+rVV10": 30.8}, "clean": {"r2SCAN": 34.5, "PBEsol": 37.8, "RPBE": 29.8, "r2SCAN+rVV10": 37.1}}, "cut": {"bonds_broken_in_the_cell": "12 Rh–Rh of 2.69 Å", "outermost_atoms": "4 Rh on both faces", "gap_between_its_atomic_planes_ang": 2.19}, "perfect_crystal_r2SCAN": {"space_group": "Fm-3m (225)", "conventional_cell_to_which_the_indices_refer": {"a_ang": 3.8}, "atoms": [{"element": "Rh", "neighbours_ang": "12 Rh at 2.687", "bader_charge_e": 0.0}]}, "guest_in_the_crystal_r2SCAN": {"distance_from_the_cut's_middle_ang": 1.1, "neighbours_ang": "12 Rh at 2.689", "bader_charge_e": 0.21, "expansion_along_the_normal_on_the_coarser_mesh_ang": 0.04, "that_on_the_finer_mesh_estimated_from_its_remaining_stress_ang": 0.02, "starts_on_the_coarser_mesh": [{"start": "one of the search's", "ended": "as the one given"}], "structure": {"cell_ang": [[5.374, 0.0, 0.0], [2.687, 4.654, 0.0], [-2.687, -1.551, 15.399]], "atoms_ang": ["Rh 1.344 0.776 1.111", "Rh 2.688 1.552 3.303", "Rh 4.031 2.327 5.501", "Rh 5.375 3.103 7.699", "Rh 6.718 3.879 9.878", "Rh 8.059 4.653 12.101", "Rh 2.685 3.104 1.098", "Rh 4.031 3.878 3.303", "Rh 5.375 4.654 5.500", "Rh 6.718 5.429 7.699", "Rh 8.062 6.205 9.896", "Rh 9.405 6.984 12.101", "Rh 10.749 7.757 14.299", "Rh 4.031 0.773 1.098", "Rh 5.374 1.552 3.303", "Rh 6.718 2.328 5.500", "Rh 8.060 3.103 7.699", "Rh 9.405 3.879 9.896", "Rh 10.751 4.653 12.101", "Rh 12.092 5.430 14.299", "Rh 5.376 3.104 1.098", "Rh 6.718 3.879 3.321", "Rh 8.060 4.654 5.500", "Rh 9.405 5.430 7.698", "Rh 10.748 6.205 9.896", "Rh 12.092 6.981 12.087", "Rh 13.436 7.757 14.299", "As 9.405 5.430 14.299"]}}, "guest_on_a_face_r2SCAN": {"face": "upper", "height_over_the_host's_outermost_atom_ang": 0.02, "neighbours_ang": "3 Rh at 2.486, 3 Rh at 2.690, 3 Rh at 2.888", "bader_charge_e": 0.11, "work_function_eV": {"upper_face": 4.83, "lower_face": 5.14}, "starts_on_the_coarser_mesh": [{"start": "one of the search's", "ended": "as the one given"}], "structure": {"cell_ang": [[5.374, 0.0, 0.0], [2.687, 4.654, 0.0], [0.0, 0.0, 25.7]], "atoms_ang": ["Rh 1.344 0.775 6.295", "Rh 2.690 1.552 8.441", "Rh 4.031 2.327 10.629", "Rh 5.375 3.102 12.832", "Rh 6.719 3.878 15.001", "Rh 8.075 4.640 17.223", "Rh 2.685 3.104 6.297", "Rh 4.031 3.876 8.441", "Rh 5.374 4.654 10.619", "Rh 6.719 5.429 12.832", "Rh 8.064 6.208 15.044", "Rh 9.387 6.977 17.223", "Rh 10.656 7.578 19.405", "Rh 4.031 0.772 6.297", "Rh 5.373 1.552 8.441", "Rh 6.719 2.326 10.619", "Rh 8.062 3.102 12.832", "Rh 9.402 3.879 15.044", "Rh 10.755 4.672 17.223", "Rh 12.294 5.438 19.405", "Rh 5.378 3.104 6.297", "Rh 6.719 3.878 8.440", "Rh 8.063 4.654 10.619", "Rh 9.406 5.429 12.832", "Rh 10.750 6.202 15.044", "Rh 12.093 6.981 17.217", "Rh 13.328 7.926 19.405", "As 9.406 5.429 19.423"]}}, "clean_slab_r2SCAN": {"work_function_eV": 5.12, "largest_move_from_the_crystal's_sites_ang": 0.05}, "rigid_opening_with_guests_r2SCAN": {"columns": ["opening_ang", "energy_J_per_m2", "traction_GPa"], "rows": ["0 | 0.0 | 0.31", "0.25 | 0.368 | 24.4", "0.45 | 0.909 | 28.4", "0.65 | 1.464 | 26.6", "0.9 | 2.068 | 21.7", "1.4 | 2.907 | 12.3", "2.2 | 3.503 | 4.07", "apart | 3.773 | –"]}, "rigid_opening_clean_r2SCAN": {"columns": ["opening_ang", "energy_J_per_m2", "traction_GPa"], "rows": ["0 | 0.0 | 0.17", "0.25 | 0.437 | 29.2", "0.45 | 1.093 | 34.5", "0.65 | 1.77 | 32.6", "0.9 | 2.513 | 26.8", "1.4 | 3.545 | 15.1", "2.2 | 4.276 | 4.88", "apart | 4.594 | –"]}, "run_times": ["r²SCAN relaxation of the crystal, in VASP (1 atoms): 168 s on 16 vCPUs (AMD EPYC).", "a search of cuts and their faces on the learned potential PET-MAD (7 atoms): 60 s on 16 vCPUs (Intel Xeon).", "r²SCAN relaxation of a slab, in VASP (7 atoms): 399 s on 16 vCPUs (AMD EPYC).", "r²SCAN trial of moments, in VASP (7 atoms): 632 s on 16 vCPUs (AMD EPYC).", "r²SCAN relaxation of a slab, from a shake, in VASP (7 atoms): 745 s on 16 vCPUs (AMD EPYC).", "a search of faces in a wider cell on the learned potential PET-MAD (28 atoms): 215 s on 16 vCPUs (AMD EPYC).", "r²SCAN relaxation of a slab, in VASP, 2 runs (28 atoms): 482 to 1,702 s each on 32 vCPUs (AMD EPYC, Intel Xeon).", "r²SCAN trial of moments, in VASP (28 atoms): 1,344 s on 32 vCPUs (AMD EPYC).", "r²SCAN relaxation of a slab, from a shake, in VASP (28 atoms): 6,677 s on 32 vCPUs (AMD EPYC).", "a search of a guest's sites on the learned potential PET-MAD (28 atoms): 56 s on 16 vCPUs (AMD EPYC).", "r²SCAN single point of the closed cell, in VASP, 3 runs (28 atoms): 384 to 963 s each on 32 vCPUs (AMD EPYC, Intel Xeon).", "r²SCAN single point of a slab, in VASP, 4 runs (28 atoms): 1,616 to 3,202 s each on 32 vCPUs (AMD EPYC, Intel Xeon).", "r²SCAN single point of a partly opened cut, in VASP, 12 runs (28 atoms): 842 to 1,794 s each on 32 vCPUs (AMD EPYC, Intel Xeon).", "PBEsol relaxation of the crystal, in VASP (1 atoms): 27 s on 16 vCPUs (AMD EPYC).", "PBEsol single point of the closed cell, in VASP, 2 runs (28 atoms): 386 to 501 s each on 32 vCPUs (AMD EPYC).", "PBEsol single point of a slab, in VASP, 4 runs (28 atoms): 475 to 1,538 s each on 32 vCPUs (AMD EPYC, Intel Xeon).", "PBEsol single point of a partly opened cut, in VASP, 2 runs (28 atoms): 564 to 1,047 s each on 32 vCPUs (AMD EPYC).", "RPBE relaxation of the crystal, in VASP (1 atoms): 35 s on 16 vCPUs (AMD EPYC).", "RPBE single point of the closed cell, in VASP, 2 runs (28 atoms): 401 to 595 s each on 32 vCPUs (AMD EPYC).", "RPBE single point of a slab, in VASP, 4 runs (28 atoms): 646 to 3,466 s each on 32 vCPUs (AMD EPYC, Intel Xeon).", "RPBE single point of a partly opened cut, in VASP, 2 runs (28 atoms): 758 to 874 s each on 32 vCPUs (AMD EPYC).", "r²SCAN+rVV10 single point of the closed cell, in VASP, 2 runs (28 atoms): 573 to 1,071 s each on 32 vCPUs (AMD EPYC).", "r²SCAN+rVV10 single point of a slab, in VASP, 4 runs (28 atoms): 882 to 2,078 s each on 32 vCPUs (AMD EPYC, Intel Xeon).", "r²SCAN+rVV10 single point of a partly opened cut, in VASP, 2 runs (28 atoms): 1,178 to 1,252 s each on 32 vCPUs (AMD EPYC).", "r²SCAN relaxation of the crystal with its guest, in VASP (28 atoms): 792 s on 32 vCPUs (AMD EPYC)."]}